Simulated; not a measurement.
{"property": "ideal shear strength", "host": "InP", "host_structure": "zinc-blende", "load": "shear on (1 1 1) along [1 1 -2]", "guest": "Al on 1 of 8 In sites", "cell": "In7AlP8", "series": ["The ideal strength of zinc-blende InP in shear on (1 1 1) along [1 1 -2], with a guest on 1 of 8 In sites", "The ideal strength of zinc-blende InP in shear on (1 1 1) along [1 1 -2], by its share of Al on In sites"], "definition": "The crystal's (1 1 1) planes, whose normal is z, are sheared evenly towards [1 1 -2], which is x, with its atoms and the other five stresses relaxed. The guests form an ordered, neutral superlattice, whether or not so much would dissolve. Its planes of guests can set the peak, so a random solution's strength may be quite different. The ideal strength is the first peak of the true stress against the engineering strain, along a path that keeps the cell's periodicity and the symmetry that the load leaves. It is an upper bound for a crystal with no defects, and real ones usually fail far below it.", "method": "r²SCAN, PBEsol and RPBE each relaxed the crystal and followed its own path, in VASP 6.6.1 (a patched build), in a cell of 16 atoms with 216 k-points and Gaussian smearing of 0.1 eV. All values are from plane waves to 600 eV and the PAW datasets In_d_GW, Al and P_h. Stresses were corrected for the basis's Pulay stress. An optimiser of ours relaxed whatever the load's symmetry leaves free, until what was left should change the stress by about 1% or 0.02 GPa, though a point, even the peak, can be some 6% high where the crystal is about to give way. The highest point was then nudged, within that symmetry, and relaxed again more tightly. A fall of under 2% or 0.1 GPa isn't counted as a peak. The peak is the highest calculated point, so its strain can be off by half a step, and its stress can be about 2% low. HSE06 is a single point at r²SCAN's peak, on 8 k-points. Its stress is the slope of its energy along that path, with r²SCAN's change to the finer mesh added, so it only estimates its own peak. The runs had no spin, and at the highest stress a start from parallel moments found no lower state. With no load, the cell was also relaxed from a shake, which found nothing over 0.015 eV lower. It was then relaxed with each unlike bond of the guest pulled open by 1 Å, which found nothing over 0.01 eV lower. The pure host's path, on its own usual k-mesh, was tested near its highest stress, and further back if it was unstable there. The test took the phonons by finite displacements (Phonopy), at the 16 wavevectors of a supercell of 32 atoms with 48 k-points, and long waves in every direction from the elastic constants under that stress. It misses instabilities at other wavevectors, and any that has healed by that strain. Wavevectors are in the conventional cell's reciprocal vectors. Gaps are those on the k-mesh. There is no spin–orbit coupling, zero-point motion or temperature.", "known_errors": "Values of this sort haven't been checked against measurements. In a sample of cases, a finer k-mesh with less smearing moved most peaks by under 1%, but several metals' by up to 7%. Where a curve pauses, the mesh can also decide whether that pause counts as the first peak, and so change the value severalfold. Single points in a second code, our DFT code, on the same structures gave most peak stresses within 2%, and all over 1 GPa within 6%. Where PBEsol's peak was estimated in the same way as HSE06's, as a test, it missed that functional's own by 1% at the median, but by over 10% in a few cases.", "peak_stress_GPa": {"r2SCAN": 4.99, "PBEsol": 4.12, "RPBE": 4.56, "HSE06": 5.62}, "agreement": "The methods span 1.5 GPa, or 31% of their mean size.", "strain_at_the_peak_percent": {"r2SCAN": 38.5, "PBEsol": 31.5, "RPBE": 38.5}, "how_the_path_ends": {"r2SCAN, PBEsol and RPBE": "The stress passes through a smooth peak."}, "earlier_instability": "Whether a distortion that the path forbids sets in earlier wasn't tested. In r²SCAN, in the pure host, no tested phonon or long wave is clearly unstable at a strain of 31.5%, where the stress is 96% of its highest.", "pure_host_peak_stress_on_the_same_k_points_GPa": {"r2SCAN": 4.76, "PBEsol": 3.98, "RPBE": 4.41}, "change_from_the_pure_host_percent": {"r2SCAN": 5.0, "PBEsol": 3.6, "RPBE": 3.4}, "agreement_on_the_change": "The methods agree on the sign. They span 1.6 percentage points, or 40% of their mean size.", "unstrained_crystal": {"space_group": "F-43m (216)", "conventional_cell_to_which_the_indices_refer_as_a_mean_over_the_supercell": {"r2SCAN": {"a_ang": 5.85}, "PBEsol": {"a_ang": 5.826}, "RPBE": {"a_ang": 5.954}}, "volume_that_the_guest_adds_good_to_about_1_r2SCAN_ang3": -11.7, "structure_r2SCAN": {"cell_ang": [[-2.388, 4.136, 6.755], [-2.388, -4.136, 6.755], [4.776, 0.0, 6.755]], "atoms_ang": ["P 0.000 0.000 2.419", "In 2.383 0.000 3.381", "P 2.496 0.000 5.948", "In -1.191 -2.063 3.381", "P -1.248 -2.161 5.948", "In 1.191 -2.063 6.751", "P 1.194 -2.068 9.288", "In -1.191 2.063 3.381", "P -1.248 2.161 5.948", "In 1.191 2.063 6.751", "P 1.194 2.068 9.288", "In -2.383 0.000 6.751", "P -2.388 0.000 9.288", "In 0.000 0.000 10.132", "P 0.000 0.000 12.664", "Al 0.000 0.000 0.000"]}}, "path_r2SCAN": {"columns": ["strain_percent", "stress_GPa", "energy_meV_per_atom", "volume_change_percent", "strain_along_z_percent", "the_In–P_bond_that_stretches_most_ang", "gap_eV"], "rows": ["0.0 | 0.0 | 0.0 | 0.0 | 0.0 | 2.57 | 1.31", "1.4 | 0.39 | 0.4 | 0.0 | 0.0 | 2.571 | 1.27", "3.5 | 0.93 | 2.6 | 0.0 | 0.0 | 2.574 | 1.22", "7.0 | 1.75 | 10.1 | -0.2 | 0.0 | 2.58 | 1.12", "10.5 | 2.46 | 21.8 | -0.3 | 0.0 | 2.588 | 1.04", "14.0 | 3.05 | 37.3 | -0.6 | -0.1 | 2.597 | 0.96", "17.5 | 3.54 | 55.9 | -1.0 | -0.2 | 2.608 | 0.9", "21.0 | 3.95 | 77.2 | -1.4 | -0.4 | 2.619 | 0.7", "24.5 | 4.28 | 100.6 | -2.0 | -0.6 | 2.633 | 0.5", "28.0 | 4.55 | 125.8 | -2.7 | -0.9 | 2.647 | 0.32", "31.5 | 4.77 | 152.5 | -3.4 | -1.3 | 2.663 | 0.16", "35.0 | 4.92 | 180.2 | -4.3 | -1.6 | 2.681 | 0.0", "38.5 | 4.99 | 208.3 | -5.2 | -2.0 | 2.703 | 0.0", "42.0 | 4.97 | 236.2 | -6.2 | -2.4 | 2.723 | 0.0", "45.5 | 4.82 | 263.0 | -7.4 | -2.8 | 2.744 | 0.0"]}, "path_PBEsol_strain_percent_and_stress_GPa": "0.0 0.0; 1.4 0.36; 3.5 0.87; 7.0 1.63; 10.5 2.28; 14.0 2.82; 17.5 3.26; 21.0 3.6; 24.5 3.86; 28.0 4.04; 31.5 4.12; 35.0 4.1; 38.5 3.92", "path_RPBE_strain_percent_and_stress_GPa": "0.0 0.0; 1.4 0.35; 3.5 0.86; 7.0 1.61; 10.5 2.27; 14.0 2.83; 17.5 3.3; 21.0 3.68; 24.5 4.0; 28.0 4.25; 31.5 4.43; 35.0 4.55; 38.5 4.56; 42.0 4.5", "at_the_highest_stress_r2SCAN": {"space_group": "Cm (8)", "stresses_xx_yy_zz_yz_xz_xy_GPa_tension_positive": [0.0, 0.01, 0.01, 0.0, 4.99, 0.0], "bonds_in_the_cell_with_their_lengths_unstrained_and_here_ang": ["2 In–P: 2.57 to 2.70", "4 In–P: 2.54 to 2.62", "2 In–P: 2.53 to 2.60", "4 In–P: 2.57 to 2.63", "1 In–P: 2.54 to 2.59", "2 Al–P: 2.42 to 2.46", "1 In–P: 2.54 to 2.58", "3 more sets", "4 In–P: 2.57 to 2.55", "2 Al–P: 2.42 to 2.39", "2 In–P: 2.54 to 2.50"], "structure": {"cell_ang": [[0.405, 4.353, 6.619], [0.405, -4.353, 6.619], [6.992, 0.0, 6.619]], "atoms_ang": ["P 0.966 0.000 2.279", "In 3.435 0.000 3.376", "P 4.665 0.000 5.784", "In 0.161 -2.169 3.356", "P 1.180 -2.274 5.783", "In 3.655 -2.167 6.672", "P 4.696 -2.186 9.077", "In 0.161 2.169 3.356", "P 1.180 2.274 5.783", "In 3.655 2.167 6.672", "P 4.696 2.186 9.077", "In 0.364 0.000 6.665", "P 1.436 0.000 9.019", "In 3.843 0.000 10.003", "P 4.945 0.000 12.357", "Al -0.028 0.000 0.028"]}}, "gaps_there_on_HSE06's_mesh_eV": {"HSE06": 0.2, "r2SCAN": 0.1}, "run_times": ["r²SCAN relaxation of the crystal, in VASP, 2 runs (2 atoms): 41 to 186 s each on 16 vCPUs (AMD EPYC, Intel Xeon).", "r²SCAN relaxations of the crystal with its guest, in VASP (16 atoms): 1,167 s on 32 vCPUs (AMD EPYC).", "r²SCAN relaxation of the crystal, in VASP (16 atoms): 2,307 s on 32 vCPUs (Intel Xeon).", "r²SCAN relaxations along the path, in VASP, 8 runs (16 atoms): 1,333 to 3,349 s each on 32 vCPUs (AMD EPYC, Intel Xeon).", "r²SCAN relaxations along the path, in VASP, 7 runs (2 atoms): 278 to 1,731 s each on 16 vCPUs (AMD EPYC, Intel Xeon).", "r²SCAN phonons and stiffness of the unstrained crystal, in VASP (32 atoms): 2,566 s on 32 vCPUs (AMD EPYC).", "r²SCAN phonons and stiffness of the strained crystal, in VASP (32 atoms): 9,819 s on 32 vCPUs (Intel Xeon).", "r²SCAN single point at the peak, and a trial of moments, in VASP (16 atoms): 1,079 s on 32 vCPUs (AMD EPYC).", "HSE06 single point at the peak, in VASP (16 atoms): 2,513 s on 32 vCPUs (AMD EPYC).", "r²SCAN single point at the peak, in VASP (16 atoms): 90 s on 32 vCPUs (AMD EPYC).", "PBEsol relaxation of the crystal, in VASP (16 atoms): 213 s on 32 vCPUs (AMD EPYC).", "PBEsol relaxations along the path, in VASP, 3 runs (16 atoms): 1,258 to 1,311 s each on 32 vCPUs (AMD EPYC).", "PBEsol relaxation of the crystal, in VASP (2 atoms): 33 s on 16 vCPUs (AMD EPYC).", "PBEsol relaxations along the path, in VASP (2 atoms): 707 s on 16 vCPUs (AMD EPYC).", "RPBE relaxation of the crystal, in VASP (16 atoms): 267 s on 32 vCPUs (AMD EPYC).", "RPBE relaxations along the path, in VASP, 5 runs (16 atoms): 556 to 4,791 s each on 32 vCPUs (AMD EPYC, Intel Xeon).", "RPBE relaxation of the crystal, in VASP (2 atoms): 25 s on 16 vCPUs (Intel Xeon).", "RPBE relaxations along the path, in VASP (2 atoms): 771 s on 16 vCPUs (AMD EPYC)."]}